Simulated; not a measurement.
{"material": "amorphous Si₁₄Ga₁₃Te₇₃", "family": "chalcogenide glasses", "design": {"Ge": 0, "As": 0, "Sb": 0, "Si": 14, "Ga": 13, "chalcogens": {"Te": 100}}, "nominal_atomic_percent": {"Si": 14, "Ga": 13, "Te": 73.0}, "method": "One small cell of this glass, which a learned potential quenched from the melt. r²SCAN-D3 in the DFT code relaxed the atoms without spin, in a cell whose volume the potential had set, and HSE06 was run on the result. A gap lies between a cell's highest filled and lowest empty levels at Γ. The gap without tail states leaves about four orbitals per hundred atoms out of each band. The formation energy is from the elements' crystals, with no correction. The quench is many orders of magnitude faster than any real melt's, and the glass has no hydrogen or pores, so a deposited film may be denser or lighter. This composition may crystallise or unmix when it is really melted. In tests r²SCAN-D3 lowered the potential's resting cells by 20 to 75 meV/atom, so the potential's structures are approximate.", "check_against_measurements": "None of these values has been checked against measurements.", "atoms_in_the_cell": {"Ga": 10, "Si": 11, "Te": 57}, "shows_crystalline_order": false, "formation_energy_ev_per_atom": -0.048, "r2scan_gap_ev": 0.289, "r2scan_gap_without_tail_states_ev": 1.041, "hse06_gap_ev": 0.432, "hse06_gap_without_tail_states_ev": 1.369, "relaxation": {"converged": true, "steps": 21, "energy_change_ev": -2.883, "largest_force_left_ev_per_angstrom": 0.025}, "structure_from_the_learned_potential": {"cubic_cell_side_angstrom": 14.085, "positions_angstrom": {"Ga": [[6.148, 3.028, 5.646], [5.543, 6.402, 1.665], [9.403, 13.322, 1.912], [2.011, 12.407, 11.041], [11.787, 8.288, 5.209], [2.507, 4.462, 11.6], [8.574, 11.668, 9.851], [3.148, 8.956, 5.583], [6.465, 11.664, 0.265], [2.294, 1.526, 13.761]], "Si": [[8.442, 13.802, 11.069], [13.205, 7.21, 2.4], [8.739, 7.868, 10.219], [13.769, 1.317, 3.726], [3.173, 1.478, 5.736], [10.16, 1.585, 5.844], [8.413, 7.466, 14.001], [11.424, 1.026, 3.949], [10.29, 2.379, 8.904], [10.262, 8.612, 8.619], [3.498, 12.181, 7.648]], "Te": [[13.904, 9.766, 13.554], [10.222, 7.448, 12.216], [13.552, 9.05, 7.031], [4.408, 2.721, 7.572], [2.858, 13.956, 1.642], [7.153, 9.667, 10.886], [9.425, 8.784, 6.254], [6.506, 13.743, 12.673], [7.955, 1.881, 9.771], [6.266, 6.778, 7.514], [6.89, 12.956, 2.491], [7.848, 5.638, 9.463], [11.98, 5.878, 0.624], [7.378, 11.946, 7.53], [12.105, 6.95, 8.733], [6.971, 4.226, 2.129], [11.04, 10.83, 9.514], [7.79, 0.966, 5.304], [11.067, 0.238, 7.795], [6.092, 6.868, 13.241], [0.257, 5.672, 12.336], [0.683, 1.872, 6.008], [10.956, 12.632, 3.945], [6.669, 8.291, 3.231], [10.295, 3.871, 6.832], [4.558, 10.014, 3.606], [8.319, 9.772, 1.053], [13.861, 2.194, 13.863], [10.219, 1.755, 1.896], [3.765, 3.669, 13.74], [0.13, 3.344, 2.306], [7.077, 5.416, 5.223], [13.463, 1.297, 10.773], [3.928, 6.159, 10.207], [1.819, 6.537, 8.496], [10.128, 11.951, 13.827], [0.631, 8.229, 11.371], [11.853, 3.549, 10.484], [3.694, 13.101, 5.292], [0.381, 13.241, 2.605], [12.005, 9.368, 2.828], [3.129, 5.844, 2.655], [5.407, 13.342, 8.877], [9.293, 5.944, 1.82], [4.316, 2.574, 3.763], [13.958, 12.342, 12.512], [10.627, 0.146, 12.248], [2.78, 6.372, 5.811], [12.876, 5.975, 4.543], [4.082, 10.53, 0.093], [1.772, 2.521, 9.807], [1.199, 12.567, 8.566], [1.464, 7.801, 1.592], [3.351, 0.617, 11.436], [0.972, 10.342, 5.088], [3.998, 9.733, 7.935], [3.718, 10.456, 11.458]]}}, "structure_relaxed_by_dft": {"cubic_cell_side_angstrom": 14.085, "positions_angstrom": {"Ga": [[6.055, 3.104, 5.471], [5.58, 6.448, 1.638], [9.286, 13.503, 2.021], [1.776, 12.126, 10.989], [11.876, 8.449, 5.153], [3.183, 4.125, 11.676], [8.697, 11.741, 9.413], [3.232, 8.822, 5.62], [6.296, 11.743, 0.196], [2.63, 1.353, 14.016]], "Si": [[8.357, 13.758, 10.755], [13.43, 7.179, 2.519], [8.791, 8.059, 10.194], [13.679, 1.317, 3.856], [3.124, 1.524, 5.622], [10.098, 1.773, 5.857], [8.368, 7.606, 13.959], [11.327, 1.121, 3.964], [10.269, 2.403, 8.85], [10.449, 8.646, 8.655], [3.459, 12.253, 7.605]], "Te": [[13.54, 9.311, 13.047], [10.156, 7.35, 12.226], [13.393, 10.056, 6.593], [4.463, 2.505, 7.531], [2.744, 13.742, 1.894], [7.241, 9.92, 10.64], [9.541, 8.378, 6.332], [6.755, 13.844, 12.709], [7.939, 2.021, 9.834], [5.928, 6.213, 7.78], [6.704, 13.108, 2.394], [7.862, 5.767, 9.754], [12.637, 6.033, 0.385], [7.283, 12.355, 7.192], [12.214, 6.911, 9.29], [7.188, 4.374, 1.992], [11.217, 10.95, 9.269], [7.755, 1.087, 5.208], [11.028, 0.294, 7.701], [6.058, 7.028, 13.226], [0.38, 4.668, 12.868], [0.641, 1.907, 6.086], [10.852, 12.72, 4.036], [6.784, 8.329, 3.191], [10.191, 4.046, 6.947], [4.547, 9.942, 3.558], [8.203, 9.94, 1.04], [0.025, 2.153, 0.028], [10.274, 1.886, 1.821], [4.35, 3.3, 13.794], [0.441, 3.283, 2.564], [7.017, 5.531, 5.316], [12.715, 0.624, 11.174], [3.661, 6.369, 10.531], [1.765, 6.229, 8.472], [10.317, 12.102, 14.042], [0.187, 8.319, 10.591], [11.872, 3.244, 10.582], [3.597, 13.113, 5.233], [0.038, 13.318, 2.463], [11.838, 9.123, 2.544], [3.102, 5.897, 2.351], [5.428, 13.385, 8.86], [9.192, 6.276, 1.956], [4.218, 2.653, 3.651], [13.923, 12.063, 12.719], [10.196, 0.326, 12.484], [3.067, 6.205, 6.005], [13.035, 6.079, 4.714], [3.956, 10.612, 14.006], [1.768, 2.405, 10.308], [1.191, 12.775, 8.524], [1.671, 8.236, 2.067], [3.14, 0.333, 11.563], [1.138, 10.066, 4.569], [4.203, 9.849, 7.801], [3.677, 10.373, 11.221]]}}, "run_times": ["a learned potential's quench at 0.5 K/ps in LAMMPS, 4 melts to a run, 4 runs (400 atoms): 4,143 to 4,205 s each on 4 vCPUs (AMD EPYC).", "a learned potential's quench of 6 small cells in LAMMPS (78 atoms): 172 s on 4 vCPUs (AMD EPYC).", "r²SCAN-D3 relaxation, 6 runs (78 atoms): 309 to 620 s each on 16 vCPUs (Intel Xeon).", "r²SCAN-D3 single point, 6 runs (78 atoms): 13 to 48 s each on 16 vCPUs (Intel Xeon).", "HSE06 single point, 6 runs (78 atoms): 45 to 85 s each on 16 vCPUs (Intel Xeon)."]}